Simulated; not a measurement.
{"property": "structure and energy of a dislocation's core", "host": "AlAs", "host_structure": "zinc-blende", "dislocation": "90° Shockley partial", "burgers_vector": "1/6⟨112⟩, 2.32 Å long", "line": "⟨110⟩", "glide_plane": "{111}", "form": "glide set, with the double-period reconstruction", "series": "The 90° Shockley partial by host and by form, and the dislocations of AlAs.", "cell": "A periodic cell of 288 atoms, 8.0 Å long along the line, has two straight dislocations of opposite sign, joined by a ribbon of intrinsic stacking fault. Each lies 20 Å from the nearest other, and the cell was strained to cancel its mean stress, except along the line. The two cores are chemically unlike, and can carry opposite charges, which shifts each one's electrostatic potential.", "method": "Plane-wave PAW DFT, at 0 K, with no vibrations or spin–orbit coupling. Every run has a cutoff of 330 eV (the middle of its fade, and below the program's default for many elements), with the DFT code's larger frozen core for As, and Gaussian smearing of 0.01 eV. r²SCAN relaxed the structures, at its own lattice. The values in HSE06 and a dielectric-dependent r²SCAN hybrid (12.1% exact exchange, which is 1/ε∞ in r²SCAN) are single points on those. Each supercell's energy follows the DFT code's search for lower electronic states, magnetic ones included. Forces are under 0.005 eV/Å on a 1×1×2 k-mesh that is shifted by a quarter step. The final energies and bands are on Γ-centred meshes, of 1×1×6 in r²SCAN, and 1×1×4 in HSE06 and the dielectric-dependent r²SCAN hybrid.", "search": "Classical potentials, fitted to other crystals of this sort or to this one, relaxed 708 starts from elasticity, some after heating. DFT relaxed 3 of their low or well-known forms. The learned potential PET-MAD then relaxed 320 random leaps from the lowest, and DFT relaxed 2 of its other forms. Only neutral, stoichiometric cells of this period were tried.", "definition": "Energies are for each Å of one dislocation, as the mean of the two. The excess is over the same atoms in the perfect crystal, and depends on this cell. The core's energy is that less the array's anisotropic elastic energy and the fault's, such that a lone dipole of width d along x has 2 E_core + 2 K ln(d/b) + γd. So it depends on the choice of b as the core's radius. The excess volume is the cell's over the crystal's for the same atoms, at the crystal's length along the line. Forms are compared by the core's energy, with r²SCAN's elastic and fault energies in every method.", "known_errors": "This kind of calculation missed its check against measurements. Only 4 of 11 HSE06 level depths were within a factor of 1.5 (median error 61%), and those of partials in CdTe, ZnSe and GaN, which charge each other in these cells, were 680–850% too deep. r²SCAN matched 9 of 11 imaged forms, no better than guessing, missing AlN's edge and GaN's mixed core. Two spacings in CdTe were 1% and 11% too wide. Energies and bond lengths are unchecked. For the lowest forms of 12 partials and Lomer dislocations, a cell with 1.8 times the atoms changed the core's energy by 0.005 eV/Å (2%) on average, and the array's HSE06 gap by 0.05 eV (5%). Split and metallic cores can change several times as much. In 19 random cases, twice as many leaps from another seed found a lower form twice, by up to 0.015 eV/Å (4%), and once missed the first search's, by 0.07 eV/Å (12%). In 58 tests of r²SCAN, PBEsol and RPBE on small cells, these settings gave forces within 0.5% of those at 600 eV with the default cores.", "excess_energy_eV_per_ang": {"r²SCAN": 0.624, "HSE06": 0.608, "dielectric-dependent r²SCAN hybrid": 0.642}, "in_r²SCAN": {"core_energy_eV_per_ang": 0.279, "elastic_energy_eV_per_ang": 0.328, "prefactor_K_eV_per_ang": 0.161, "fault_energy_mJ_per_m2": 27, "excess_volume_ang3_per_ang": 0.3, "crystal": {"lattice_ang": {"a": 5.68}, "stiffness_GPa": {"C11": 116, "C12": 55, "C44": 58}}}, "forms": {"energy_over_r²SCAN's_lowest_form_eV_per_ang": {"glide set, with the double-period reconstruction": {"r²SCAN": 0.0, "HSE06": 0.0, "dielectric-dependent r²SCAN hybrid": 0.0}, "glide set, with the single-period reconstruction": {"r²SCAN": 0.035, "HSE06": 0.055, "dielectric-dependent r²SCAN hybrid": 0.048}, "As core: glide set, unreconstructed; Al core: another bonding, which relaxed from the start 'glide set, unreconstructed'": {"r²SCAN": 0.042, "HSE06": 0.062, "dielectric-dependent r²SCAN hybrid": 0.051}}, "agreement": "No method puts another form more than 0.005 eV/Å below r²SCAN's lowest."}, "Kohn_Sham_levels": {"about": "In eV above the perfect crystal's valence edge, as the potential at the atoms farthest from the cores places it, and at the mesh's k-points. Each lowest_empty_level includes any fall that r²SCAN finds on a mesh with 3×3 points across the line, which catches valleys away from Γ. They include the shifts from the array's strain and its fault. Where has_gap is false, bands overlap or are partly filled. bands has up to four filled and four empty ones that reach into the gap (in a magnetic cell each is one spin's), each as its lowest and highest level, its filling, and at its end nearest mid-gap its shares within 2.3 bonds of the As core and the Al core (where an even spread gives 0.11).", "r²SCAN": {"crystal's_gap": 1.81, "highest_filled_level": 0.78, "lowest_empty_level": 1.29, "has_gap": true}, "HSE06": {"crystal's_gap": 2.09, "highest_filled_level": 0.77, "lowest_empty_level": 1.68, "has_gap": true, "bands": [[-0.1, 0.13, 1.0, 0.03, 0.32], [-0.04, 0.18, 1.0, 0.0, 0.47], [0.56, 0.65, 1.0, 0.0, 0.85], [0.66, 0.77, 1.0, 0.01, 0.79], [1.69, 1.86, 0.0, 0.8, 0.0], [1.88, 2.07, 0.0, 0.83, 0.0], [1.97, 2.51, 0.0, 0.48, 0.01]]}, "dielectric-dependent r²SCAN hybrid": {"crystal's_gap": 2.35, "highest_filled_level": 0.82, "lowest_empty_level": 1.85, "has_gap": true}}, "structure_in_r²SCAN": {"about": "z is along the line, and y normal to {111}. The atoms nearest to a core are given as element, x, y and z in Å from its middle, and Löwdin charge in e (less the cell's mean). Atoms count as bonded within 1.2 times the crystal's bond, and like ones that share no unlike neighbour within 1.22 times their covalent radii's sum and 1.4 bonds (1.5 if both lack a neighbour). A core is named after the element of most of its oddly bonded atoms.", "cell_ang": [[19.65, -19.73, 0.02], [22.01, 19.73, -0.03], [0.0, 0.0, 8.03]], "As core": {"period_ang": 8.03, "in_8.03_ang_of_line": {"rings_of_3_4_5_or_7_atoms": {"5": 4, "7": 8}, "atoms_without_their_four_usual_neighbours": {"As bonded to 3 Al and 1 As": 4}}, "shortest_and_longest_bonds_ang": {"Al–As": [2.39, 2.56], "As–As": [2.51, 2.51]}, "least_and_greatest_bond_angle_deg": [94, 133], "least_and_greatest_Voronoi_volume_percent_over_the_crystal's": [-6.1, 6.3], "atoms": ["As -0.41 -0.46 4.81 -0.16", "Al -0.52 0.58 2.49 0.34", "As 0.88 -0.44 0.76 -0.15", "Al 1.00 0.63 6.50 0.34", "As -2.72 -0.45 5.79 -0.19", "As -2.75 -0.30 1.95 -0.36", "Al 0.32 -2.85 0.24 0.34", "Al 0.10 -2.88 4.28 0.35", "As 0.17 2.95 2.17 -0.36", "As 0.35 3.01 6.19 -0.36", "As 3.18 -0.45 1.76 -0.20", "As 3.21 -0.31 5.94 -0.37", "Al -3.65 0.59 7.93 0.35", "As 1.31 -3.69 6.21 -0.36", "As 1.29 -3.70 2.28 -0.35", "Al -0.98 3.80 4.16 0.36", "Al -0.96 3.81 0.11 0.36", "Al -3.89 0.59 3.91 0.34", "As -1.99 -3.58 0.03 -0.35", "Al -3.09 -2.76 2.03 0.36", "Al 4.14 0.59 3.90 0.36", "Al -3.13 -2.87 6.02 0.34", "As -2.11 -3.75 4.02 -0.36", "Al 4.36 0.57 7.90 0.35", "Al 3.53 -2.78 6.05 0.36", "As -3.35 3.03 8.02 -0.35", "As -3.38 3.01 4.04 -0.36", "Al 2.60 3.76 2.03 0.37", "Al 3.55 -2.88 2.03 0.34"]}, "Al core": {"period_ang": 8.03, "in_8.03_ang_of_line": {"rings_of_3_4_5_or_7_atoms": {"5": 4, "7": 8}, "atoms_without_their_four_usual_neighbours": {"Al bonded to 1 Al and 3 As": 4}}, "shortest_and_longest_bonds_ang": {"Al–As": [2.4, 2.6], "Al–Al": [2.57, 2.58]}, "least_and_greatest_bond_angle_deg": [92, 136], "least_and_greatest_Voronoi_volume_percent_over_the_crystal's": [-5.0, 8.1], "atoms": ["As 0.66 -0.36 3.68 -0.35", "Al 0.52 0.63 1.36 0.18", "As -0.91 -0.38 7.68 -0.36", "Al -0.77 0.63 5.38 0.17", "Al 0.07 -2.73 3.93 0.36", "Al -0.30 -2.76 7.94 0.37", "Al 2.84 0.64 0.25 0.16", "As -0.16 2.96 1.92 -0.36", "As -0.15 2.96 5.94 -0.36", "Al 2.96 0.42 4.04 0.35", "Al -3.09 0.64 4.27 0.17", "Al -3.20 0.43 0.04 0.36", "As 1.12 -3.54 6.02 -0.35", "As 1.13 -3.55 1.86 -0.35", "As 3.86 -0.32 6.19 -0.34", "Al -1.25 3.79 7.95 0.35", "Al -1.27 3.81 3.95 0.36", "As -4.11 -0.32 2.18 -0.35", "As 4.14 -0.39 2.06 -0.36", "As -2.42 -3.46 4.04 -0.35", "As 3.19 2.89 3.96 -0.36", "Al 2.13 3.75 5.98 0.36", "Al 2.10 3.82 1.97 0.35", "As -4.39 -0.38 6.10 -0.37", "As 3.27 3.04 8.02 -0.36", "As -2.62 -3.64 0.02 -0.35", "Al 3.53 -2.77 6.06 0.36", "Al 3.57 -2.79 1.99 0.36", "As -3.51 2.90 8.01 -0.37"]}}, "run_times": ["r²SCAN relaxations of a clean dipole's atoms and cell, in the DFT code, 3 runs (288 atoms): 427 to 586 s each on 16 vCPUs (AMD EPYC).", "r²SCAN band edges of a clean dipole, in the DFT code, 2 runs (288 atoms): 39 to 46 s each on 16 vCPUs (AMD EPYC).", "r²SCAN band edges of a clean dipole, in the DFT code (288 atoms): 20 s on one H200.", "r²SCAN single point of a clean dipole, with a search for lower electronic states, in the DFT code (288 atoms): 254 s on 16 vCPUs (AMD EPYC).", "HSE06 single point of a clean dipole, with a search for lower electronic states, in the DFT code (288 atoms): 28 s on one H200.", "dielectric-dependent r²SCAN hybrid single point of a clean dipole, with a search for lower electronic states, in the DFT code (288 atoms): 46 s on one H200.", "r²SCAN relaxations of the stacking fault alone, in the DFT code (12 atoms): 42 s on 8 vCPUs (AMD EPYC).", "a search for other forms of the cores, with the learned potential PET-MAD, 2 runs (288 atoms): 333 to 395 s each on 16 vCPUs (AMD EPYC, Intel Xeon).", "r²SCAN single point of the perfect supercell, with a search for lower electronic states, in the DFT code (288 atoms): 151 s on 16 vCPUs (AMD EPYC).", "HSE06 single point of the perfect supercell, with a search for lower electronic states, in the DFT code (288 atoms): 22 s on one H200.", "dielectric-dependent r²SCAN hybrid single point of the perfect supercell, with a search for lower electronic states, in the DFT code (288 atoms): 31 s on one H200."]}